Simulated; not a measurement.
{"formula": "Zr(PO4)F", "space_group": "C2/c", "property": "elastic stiffness", "method": {"name": "r²SCAN, from the stresses under strains of about 1% with the atoms relaxed, at 0 K", "program": "dft", "known_error": "In our tests of r²SCAN on semiconductors and insulators without moments, the bulk modulus was typically 6% from the measured one (167 crystals), and the shear modulus 4%, mostly too high (57)."}, "notes": ["The constants are the independent ones, in Voigt's notation, with x along a and y in the plane of a and b.", "The first three moduli are a polycrystal's, as Hill's means of Reuss's and Voigt's bounds, and they give the sound speeds and the Debye temperature. The hydrostatic bulk modulus is a single crystal's, in the limit of zero pressure. The minimum conductivity is Cahill's estimate of what vibrations alone would carry in the same solid fully disordered, at high temperature, and isn't the crystal's.", "An elastically stable crystal can still have unstable vibrations.", "The remaining notes are on the crystal's structure and ground state.", "The gap in r²SCAN is typically 20 to 30% too narrow, by our tests."], "caution": "Some of these results are doubtful; see the notes after them.", "values": {"bulk_modulus_GPa": 57.3, "shear_modulus_GPa": 40.1, "young_modulus_GPa": 97.5, "poisson_ratio": 0.22, "elastically_stable": true, "elastic_constants_GPa": {"C11": 250, "C12": 43.9, "C13": 92.3, "C22": 43.4, "C23": 8.6, "C33": 143, "C44": 16.2, "C55": 103, "C66": 49.7, "C15": -81.1, "C25": -3.9, "C35": 1.1, "C46": -6.3}, "density_g_per_cm3": 3.51, "hydrostatic_bulk_modulus_GPa": 33.8, "bulk_modulus_bounds_GPa": [33.8, 80.7], "shear_modulus_bounds_GPa": [27.0, 53.2], "universal_anisotropy_index": 6.2, "bulk_over_shear_modulus": 1.43, "young_moduli_along_x_y_z_GPa": [96.6, 32.9, 92.3], "linear_compressibilities_along_x_y_z_per_TPa": [-4.41, 25.6, 8.32], "longitudinal_sound_speed_km_per_s": 5.62, "transverse_sound_speed_km_per_s": 3.38, "mean_sound_speed_km_per_s": 3.74, "debye_temperature_K": 463, "minimum_lattice_thermal_conductivity_W_per_m_K": 1.2}, "structure": {"cell": {"a": 7.717, "b": 7.373, "c": 7.715, "beta": 117.81}, "sites": [["Zr", "4c", 0.25, 0.25, 0], ["P", "4e", 0, 0.1303, 0.25], ["O", "8f", 0.0978, 0.2494, 0.1585], ["O", "8f", 0.1553, 0.0084, 0.408], ["F", "4e", 0, 0.6632, 0.25]], "relaxed_in": "r²SCAN", "starting_structure": "a guess, made by putting other elements into another crystal's structure, and relaxing or resizing it with learned potentials"}, "ground_state": {"method": "r²SCAN", "program": "dft", "energy_above_hull_meV_per_atom": 7, "magnetic_order": "none"}, "notes_on_the_results": {"notes": ["The crystal is so anisotropic that its polycrystal's moduli are only a rough guide."]}, "run_times": {"this_property": ["r²SCAN relaxation in a fixed cell for the elastic constants, 9 runs (14 atoms, 96 k-points): from 10 s (4 steps) to 25 s (6 steps) on 16 vCPUs (AMD EPYC), summing to 2.3 min."]}}